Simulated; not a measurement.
{"formula": "Rb2KLuI6", "space_group": "Fm-3m", "property": "effective masses", "method": {"name": "r²SCAN+rVV10 without spin–orbit coupling or phonons, as the bare bands' conductivity masses, averaged over each edge's carriers at 300 K", "program": "The DFT code and BoltzTraP2 26.3.1", "known_error": "In our tests against HSE06 with spin–orbit coupling, r²SCAN's mean masses were 8% off for the electrons of 12 semiconductors and 13% off for the holes of nine, which were mostly too light."}, "notes": ["The distance to the next band is the least at one k-point, among the states within 0.1 eV of the edge.", "Spin–orbit coupling on its heavy atoms can change the masses markedly.", "Spin–orbit coupling splits a degenerate valence top, and in our tests on nine cubic crystals made the holes' density-of-states mass 1.8 times lighter.", "The remaining notes are on the crystal's structure and ground state.", "The gap of a halide in r²SCAN+rVV10 is typically 25 to 35% too narrow, by our tests.", "With spin–orbit coupling a gap in r²SCAN+rVV10 is usually too narrow, so it needn't be nearer the real one than the gap without."], "values": {"electron_mass_mₑ": 1.2, "electron_density_of_states_mass_mₑ": 4.8, "effective_density_of_conduction_states_at_300_K_per_cm3": 2.7e+20, "conduction_bottom_at": "Γ", "distance_to_the_next_conduction_band_eV": 0.0, "hole_mass_mₑ": 1.5, "hole_density_of_states_mass_mₑ": 6.1, "effective_density_of_valence_states_at_300_K_per_cm3": 3.8e+20, "valence_top_at": "Γ", "distance_to_the_next_valence_band_eV": 0.0}, "structure": {"cell": {"a": 12.381}, "sites": [["Rb", "8c", 0.25, 0.25, 0.25], ["K", "4a", 0, 0, 0], ["Lu", "4b", 0.5, 0.5, 0.5], ["I", "24e", 0.2627, 0, 0]], "relaxed_in": "r²SCAN+rVV10", "starting_structure": "a guess, made by putting other elements into a known structure and scaling its cell"}, "ground_state": {"method": "r²SCAN+rVV10", "program": "dft", "energy_above_hull_meV_per_atom": 74, "magnetic_order": "none"}, "notes_on_the_results": {"notes": ["Three bands meet at the conduction bottom, to within 5 meV.", "Three bands meet at the valence top, to within 5 meV."]}, "run_times": {"this_property": ["r²SCAN+rVV10 single point with band energies, 2 runs (10 atoms, 3×3×3 k-mesh): 10 s (bands at 2 k-points) and 20 s (bands at 10 k-points) on 4 vCPUs (Intel Xeon).", "r²SCAN+rVV10 single point with band energies, 5 runs (10 atoms, 3×3×3 k-mesh): from 5 s (bands at 47 k-points) to 45 s (bands at 320 k-points) on 16 vCPUs, summing to 99 s.", "BoltzTraP2, band interpolation and Boltzmann transport (10 atoms, 10 bands, 271 irreducible k-points): 9 s on 4 vCPUs (AMD EPYC).", "Together these used 29 vCPU-minutes."]}}